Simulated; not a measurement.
{"reaction": "SiH(CH3)3 + GeH2 → CH3Si(CH3)2GeH3", "what": "Insertion in the gas: GeH2 inserts into the Si–H bond.", "about": "One reaction of two uncharged molecules in the gas. The first is a precursor for atomic layer or chemical vapour deposition, a fragment of one or the product of its earlier exchanges, and the other a co-reactant, etchant, by-product or radical that it may meet. Such reactions run where doses overlap, and are only analogues of those on a surface. The reaction was listed by rule, so the same pair may react faster in another way, and its molecules may never have been made. Each is taken as a monomer, though some, such as BH3 and many of Al's, dimerise. Formulas show which atoms are joined, and no multiple bonds.", "method": {"program": "PySCF 2.15.1, in Gaussian basis sets with density fitting. Elements beyond Kr have scalar-relativistic core potentials, and lighter ones no relativity.", "search": "The learned potential OrbMol-v2 searched each molecule's shapes, conformers and spins. It sought the path from random guesses with the bonds half made, and by drawing the free molecules together, and followed each saddle down on both sides. Isomers of one complex are taken to interconvert freely.", "structures": "The lowest few forms of each molecule and the lowest path's saddles were relaxed in ωB97X-D3(BJ), in def2-TZVP with def2-SVP on C and H. So were that path's intermediates, and the reactants' complex and the deepest one where the potential binds them by over 34 kJ/mol, in one whole spin. That functional also gave the harmonic vibrations (by finite differences), the dipoles, the Mayer bond orders and the Hirshfeld charges, whose free atoms are spherical, spin-restricted Hartree–Fock ones.", "energies": "Single points on those structures in def2-TZVPD, with no counterpoise correction. ωB97M-V is the main method, and each molecule has the spin that is lowest in it. Open shells are unrestricted, and so is a singlet saddle, pair's complex or molecule with a partly filled d shell, where ωB97X-D3(BJ) finds that lower. Those states were tested for stability only in that functional, from which the others start. The d⁰ molecules of Cr, Ru and Os were tested too, unless a doubt says otherwise, but are taken as open shells only where all four functionals prefer that by 8 kJ/mol or more, since exact exchange favours it. Other singlet molecules are restricted and untested. r²SCAN has no exact exchange, and usually puts barriers too low. Spin–orbit coupling is left out, but for the levels of free O, OH and halogen atoms, which are from separate first-order PBE0 runs in our DFT code.", "CCSD(T)": "On restricted Hartree–Fock orbitals with a frozen core, in def2-TZVPP, plus MP2's change on going to def2-QZVPP. It isn't extrapolated to a complete basis. Transition metals' outer s and p shells, and the d shells of Ga to Br and In to I, are correlated in these valence bases with no counterpoise correction, which overbinds their saddles and complexes (by up to 26 kJ/mol, or 39%, in a few tests in MP2).", "thermal_terms": "Ideal gases at 1 bar, of rigid rotors with unscaled harmonic vibrations, each in one conformer. The entropy of modes under about 100 cm⁻¹ is damped by Grimme's formula. All the methods share these terms.", "rates": "Transition-state theory from the free reactants over each saddle, with Eckart's tunnelling. That is in series with their meeting, as hard spheres 5 Å across, and with the products' parting, by detailed balance with such a meeting (or for a single product, with its falling apart at kT/h). They're forward rates, in the limit of high pressure, with any complex in a steady state. An error of 10 kJ/mol changes one eightfold at 300 °C. The shared entropies' error can be tenfold too, and isn't in the spread."}, "known_errors": ["Against measurements on small molecules, ωB97M-V missed three of our five marks. Its reaction enthalpies are off by 7 kJ/mol on average (8%) in 27 cases with no transition metal, which passed, and by 20 (24%) in 14 with one, which missed. Its 16 rates of abstraction are off threefold on average, which passed. Its 12 other rates are off twentyfold, and their changes between like cases by 106%, which missed. The worst are its only two of transition metals: Ti(NMe2)4 with NH3 is ten million times too slow, for no known reason, and Fe(CO)4 with H2, which changes spin, 20,000 times too fast. Its 20 activation energies are off by 7 kJ/mol (42%), which missed. In that order CCSD(T), which lacks that Ti case, is off by 6%, 16%, elevenfold, eightfold and 21%. Four more cases have no calculated rate. Nearly all the rates are of silanes and germanes, and none is of Mo, W, Ru, Rh or Ir, nor of an exchange between centres, a silylation, an addition to an oxo or a transfer of O.", "In 47 random cases with a rate, most of them small, a separate search from other random starts gave one over ten times higher in 1 (2%), by 300,000 times, and over ten times lower in 2.", "DFT refines only the potential's lowest saddle for a stage, unless that fails. "], "molecules": {"SiH(CH3)3": {"spin": "singlet", "reacting_bonds": ["Si–H 1.49 Å, order 0.94"], "charges_e": ["Si +0.36"], "dipole_D": 0.64, "symmetry_number": 3}, "GeH2": {"spin": "singlet", "dipole_D": 0.05, "symmetry_number": 2}, "CH3Si(CH3)2GeH3": {"spin": "singlet", "reacting_bonds": ["Si–Ge 2.37 Å, order 0.96", "Ge–H 1.54 Å, order 0.96"], "charges_e": ["Si +0.30", "Ge +0.14"], "dipole_D": 1.54, "symmetry_number": 3}}, "the_parted_bond_in_the_product": "Si–H 3.27 Å, order 0.00", "reaction_enthalpy_at_298_K_kJ_mol": {"ωB97M-V": -165.7, "PW6B95-D3(BJ)": -170.1, "PBE0-D3(BJ)": -189.2, "r²SCAN-D4": -191.8, "CCSD(T)": -178.1, "range": "26.1 kJ/mol, 15% of their mean size", "signs": "agree"}, "of_which_zero_point_kJ_mol": 11.6, "reaction_entropy_at_298_K_J_mol_K": -149.3, "ωB97M-V_reaction_free_energy_at_1_bar_kJ_mol": {"100 °C": -109.6, "200 °C": -94.3, "300 °C": -79.1, "400 °C": -64.0}, "paths": [{"whole_spin": "singlet", "tries": 152, "path": "The lowest found. A lower one may exist.", "stages": [{"saddle_between": "the reactants' complex and the product, by descents in DFT", "imaginary_mode_cm-1": "366i", "enthalpy_over_the_free_reactants_at_298_K_kJ_mol": {"ωB97M-V": -27.0, "PW6B95-D3(BJ)": -36.3, "PBE0-D3(BJ)": -52.0, "r²SCAN-D4": -59.7, "CCSD(T)": -36.2, "range": "32.7 kJ/mol, 77% of their mean size", "signs": "agree"}, "of_which_zero_point_kJ_mol": 7.3, "entropy_at_298_K_J_mol_K": -145.9, "parting": ["Si–H 1.81 Å, order 0.36"], "forming": ["Si–Ge 2.45 Å, order 0.75", "Ge–H 1.69 Å, order 0.59"], "charge_on_the_first_reactants_atoms_e": 0.11, "structure_Å": "C 0.00 0.00 0.00; H -0.84 -0.58 0.40; H 0.93 -0.51 0.29; H -0.03 1.00 0.46; Si -0.13 0.14 -1.86; H -1.00 -0.93 -3.02; C 1.40 0.79 -2.70; H 1.50 1.87 -2.52; H 1.34 0.64 -3.79; H 2.30 0.28 -2.34; C -1.57 1.30 -2.20; H -1.39 2.27 -1.71; H -2.51 0.90 -1.82; H -1.69 1.49 -3.28; Ge 0.00 -2.20 -2.55; H -1.29 -3.06 -2.35; H 0.36 -2.38 -4.04"}], "lowest_complexes_found": [{"what": "the reactants' complex", "enthalpy_over_the_free_reactants_at_298_K_kJ_mol": {"ωB97M-V": -51.5, "PW6B95-D3(BJ)": -58.8, "PBE0-D3(BJ)": -66.0, "r²SCAN-D4": -70.2, "range": "18.7 kJ/mol, 30% of their mean size", "signs": "agree"}, "entropy_at_298_K_J_mol_K": -130.1, "parting": ["Si–H 1.56 Å, order 0.62"], "forming": ["Si–Ge 3.01 Å, order 0.27", "Ge–H 1.79 Å, order 0.32"], "charge_on_the_first_reactants_atoms_e": 0.16}]}], "rates": {"°C": [100, 200, 300, 400], "log10_rate_constant_cm3_per_molecule_and_s": {"ωB97M-V": [-10.3, -10.9, -11.3, -11.5], "PW6B95-D3(BJ)": [-9.6, -10.0, -10.5, -10.8], "PBE0-D3(BJ)": [-9.4, -9.4, -9.5, -9.8], "r²SCAN-D4": [-9.4, -9.4, -9.4, -9.5], "CCSD(T)": [-9.6, -10.0, -10.5, -10.8], "range": [0.9, 1.5, 1.9, 2.0]}, "ωB97M-V_log10_chance_per_collision": [-0.9, -1.5, -1.9, -2.2], "ωB97M-V_limited_at_300_°C_by": "a saddle", "ωB97M-V_tunnelling_factor_at_the_highest_saddle": [1.0, 1.0, 1.0, 1.0]}, "doubts": ["A single product has to lose its energy in collisions, so at a reactor's low pressure the rate can be far lower, or the product may fall apart in another way.", "Some of these results are doubtful; see the notes after them."], "notes_on_the_results": {"doubts": ["DFT didn't confirm the potential's lowest saddle for a stage of the singlet path, so the one given is from its next, which was up to 39 kJ/mol higher.", "Its highest saddle lies below the free reactants in electronic energy, where transition-state theory overstates the rate. No barrier was sought on the way into the complex before it."]}, "run_times": ["search over shapes, conformers and spins, with the learned potential OrbMol-v2, 3 runs (3 to 17 atoms): 9 to 22 s each on 4 vCPUs (Intel Xeon).", "ωB97X-D3(BJ) relaxations and vibrations, and single points in four functionals, in PySCF, 2 runs (3 to 14 atoms): 19 to 213 s each on 4 vCPUs (AMD EPYC).", "ωB97X-D3(BJ) relaxations and vibrations, and single points in four functionals, in PySCF (17 atoms): 395 s on 8 vCPUs (AMD EPYC).", "search for a reaction's path, with the learned potential OrbMol-v2, 2 runs (17 atoms): 259 to 401 s each on 16 vCPUs (AMD EPYC, Intel Xeon).", "ωB97X-D3(BJ) saddle search and vibrations, and single points in four functionals, in PySCF (17 atoms): 2,313 s on 8 vCPUs (AMD EPYC).", "ωB97X-D3(BJ) relaxation of a complex, its vibrations, and single points in four functionals, in PySCF (17 atoms): 522 s on 8 vCPUs (AMD EPYC).", "CCSD(T) in a triple-zeta basis, and MP2 in that and a quadruple-zeta one, in PySCF, 2 runs (17 atoms): 1,185 to 1,957 s each on 16 vCPUs (AMD EPYC).", "CCSD(T) in a triple-zeta basis, and MP2 in that and a quadruple-zeta one, in PySCF (14 atoms): 525 s on 8 vCPUs (Intel Xeon).", "CCSD(T) in a triple-zeta basis, and MP2 in that and a quadruple-zeta one, in PySCF (3 atoms): 7 s on 4 vCPUs (AMD EPYC)."]}